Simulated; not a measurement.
{"reaction": "TaHCp2 + H2O → TaH2Cp2(OH)", "what": "Oxidative addition in the gas: the metal inserts into the O–H bond of H2O.", "abbreviations": {"Cp": "cyclopentadienyl, C5H5"}, "about": "One reaction of two uncharged molecules in the gas. The first is a precursor for atomic layer or chemical vapour deposition, a fragment of one or the product of its earlier exchanges, and the other a co-reactant, etchant, by-product or radical that it may meet. Such reactions run where doses overlap, and are only analogues of those on a surface. The reaction was listed by rule, so the same pair may react faster in another way, and its molecules may never have been made. Each is taken as a monomer, though some, such as BH3 and many of Al's, dimerise. Formulas show which atoms are joined, and no multiple bonds.", "method": {"program": "PySCF 2.15.1, in Gaussian basis sets with density fitting. Elements beyond Kr have scalar-relativistic core potentials, and lighter ones no relativity.", "search": "The learned potential OrbMol-v2 searched each molecule's shapes, conformers and spins. It sought the path from random guesses with the bonds half made, and by drawing the free molecules together, and followed each saddle down on both sides. Isomers of one complex are taken to interconvert freely.", "structures": "The lowest few forms of each molecule and the lowest path's saddles were relaxed in ωB97X-D3(BJ), in def2-TZVP with def2-SVP on C and H. So were that path's intermediates, and the reactants' complex and the deepest one where the potential binds them by over 34 kJ/mol, in one whole spin. That functional also gave the harmonic vibrations (by finite differences), the dipoles, the Mayer bond orders and the Hirshfeld charges, whose free atoms are spherical, spin-restricted Hartree–Fock ones.", "energies": "Single points on those structures in def2-TZVPD, with no counterpoise correction. ωB97M-V is the main method, and each molecule has the spin that is lowest in it. Open shells are unrestricted, and so is a singlet saddle, pair's complex or molecule with a partly filled d shell, where ωB97X-D3(BJ) finds that lower. Those states were tested for stability only in that functional, from which the others start. The d⁰ molecules of Cr, Ru and Os were tested too, unless a doubt says otherwise, but are taken as open shells only where all four functionals prefer that by 8 kJ/mol or more, since exact exchange favours it. Other singlet molecules are restricted and untested. r²SCAN has no exact exchange, and usually puts barriers too low. Spin–orbit coupling is left out, but for the levels of free O, OH and halogen atoms, which are from separate first-order PBE0 runs in our DFT code.", "thermal_terms": "Ideal gases at 1 bar, of rigid rotors with unscaled harmonic vibrations, each in one conformer. The entropy of modes under about 100 cm⁻¹ is damped by Grimme's formula. All the methods share these terms.", "rates": "Transition-state theory from the free reactants over each saddle, with Eckart's tunnelling. That is in series with their meeting, as hard spheres 5 Å across, and with the products' parting, by detailed balance with such a meeting (or for a single product, with its falling apart at kT/h). They're forward rates, in the limit of high pressure, with any complex in a steady state. An error of 10 kJ/mol changes one eightfold at 300 °C. The shared entropies' error can be tenfold too, and isn't in the spread."}, "known_errors": ["Against measurements on small molecules, ωB97M-V missed three of our five marks. Its reaction enthalpies are off by 7 kJ/mol on average (8%) in 27 cases with no transition metal, which passed, and by 20 (24%) in 14 with one, which missed. Its 16 rates of abstraction are off threefold on average, which passed. Its 12 other rates are off twentyfold, and their changes between like cases by 106%, which missed. The worst are its only two of transition metals: Ti(NMe2)4 with NH3 is ten million times too slow, for no known reason, and Fe(CO)4 with H2, which changes spin, 20,000 times too fast. Its 20 activation energies are off by 7 kJ/mol (42%), which missed. In that order CCSD(T), which lacks that Ti case, is off by 6%, 16%, elevenfold, eightfold and 21%. Four more cases have no calculated rate. Nearly all the rates are of silanes and germanes, and none is of Mo, W, Ru, Rh or Ir, nor of an exchange between centres, a silylation, an addition to an oxo or a transfer of O.", "In 47 random cases with a rate, most of them small, a separate search from other random starts gave one over ten times higher in 1 (2%), by 300,000 times, and over ten times lower in 2.", "DFT refines only the potential's lowest saddle for a stage, unless that fails. "], "molecules": {"TaHCp2": {"spin": "triplet", "other_spins_over_it_kJ_mol": {"singlet, as one determinant that mixes spins (⟨S²⟩ is 1.00 in ωB97M-V), so the pure spin's gap can be twice this": {"ωB97M-V": 24.5, "PW6B95-D3(BJ)": 23.0, "PBE0-D3(BJ)": 22.8, "r²SCAN-D4": 19.1}}, "charges_e": ["Ta +0.24"], "dipole_D": 1.9, "symmetry_number": 2}, "H2O": {"spin": "singlet", "reacting_bonds": ["O–H 0.96 Å, order 1.00"], "dipole_D": 2.05, "symmetry_number": 2}, "TaH2Cp2(OH)": {"spin": "singlet", "reacting_bonds": ["Ta–O 2.04 Å, order 1.01", "Ta–H 1.73 Å, order 0.85"], "charges_e": ["Ta +0.41"], "dipole_D": 2.36, "symmetry_number": 1}}, "the_parted_bond_in_the_product": "O–H 3.51 Å, order 0.00", "reaction_enthalpy_at_298_K_kJ_mol": {"ωB97M-V": -125.6, "PW6B95-D3(BJ)": -133.4, "PBE0-D3(BJ)": -120.2, "r²SCAN-D4": -134.6, "range": "14.4 kJ/mol, 11% of their mean size", "signs": "agree"}, "of_which_zero_point_kJ_mol": 9.2, "reaction_entropy_at_298_K_J_mol_K": -167.8, "ωB97M-V_reaction_free_energy_at_1_bar_kJ_mol": {"100 °C": -63.1, "200 °C": -46.5, "300 °C": -30.0, "400 °C": -13.7}, "paths": [{"whole_spin": "singlet", "tries": 208, "path": "The lowest found. A lower one may exist.", "stages": [{"saddle_between": "the reactants' complex and the product, by descents on the potential, whose saddle is like this one", "imaginary_mode_cm-1": "1371i", "enthalpy_over_the_free_reactants_at_298_K_kJ_mol": {"ωB97M-V": 12.9, "PW6B95-D3(BJ)": -1.3, "PBE0-D3(BJ)": 4.9, "r²SCAN-D4": -8.6, "range": "21.5 kJ/mol, of values near zero", "signs": "differ"}, "of_which_zero_point_kJ_mol": 1.7, "entropy_at_298_K_J_mol_K": -164.3, "parting": ["O–H 1.30 Å, order 0.28"], "forming": ["Ta–O 2.26 Å, order 0.62", "Ta–H 1.81 Å, order 0.56"], "charge_on_the_first_reactants_atoms_e": 0.13, "structure_Å": "Ta 0.00 0.00 0.00; C -2.21 0.21 0.93; H -2.98 -0.45 0.56; C -1.28 -0.11 1.97; H -1.33 -0.97 2.63; C -0.37 1.00 2.06; H 0.42 1.11 2.80; C -0.74 1.97 1.08; H -0.26 2.93 0.91; C -1.89 1.48 0.40; H -2.40 1.97 -0.42; C 1.79 -1.04 -1.19; H 1.60 -1.84 -1.90; C 1.88 0.34 -1.50; H 1.76 0.77 -2.49; C 2.10 1.05 -0.30; H 2.22 2.13 -0.21; C 2.17 0.10 0.77; H 2.40 0.32 1.81; C 1.98 -1.22 0.22; H 2.12 -2.16 0.74; H -0.62 0.52 -1.58; O -1.10 -1.87 -0.65; H -0.71 -2.15 -1.49; H -0.28 -1.75 0.36"}]}, {"whole_spin": "triplet", "tries": 276, "path": "None was found, which doesn't show that the reaction is slow."}], "rates": {"whole_spin": "singlet", "caution": "Some of these results are doubtful; see the notes after them.", "°C": [100, 200, 300, 400], "log10_rate_constant_cm3_per_molecule_and_s": {"ωB97M-V": [-16.3, -15.9, -15.5, -15.2], "PW6B95-D3(BJ)": [-14.5, -14.4, -14.3, -14.2], "PBE0-D3(BJ)": [-15.3, -15.0, -14.8, -14.6], "r²SCAN-D4": [-13.7, -13.8, -13.8, -13.7], "range": [2.6, 2.1, 1.7, 1.5]}, "ωB97M-V_log10_chance_per_collision": [-7.0, -6.6, -6.3, -6.1], "ωB97M-V_limited_at_300_°C_by": "a saddle", "ωB97M-V_tunnelling_factor_at_the_highest_saddle": [3.0, 2.0, 1.6, 1.4], "notes_on_the_results": {"caution": ["The triplet path has no rate, and may lie lower, so the real rate may be far higher than the one given."]}}, "doubts": ["A single product has to lose its energy in collisions, so at a reactor's low pressure the rate can be far lower, or the product may fall apart in another way.", "An open 5d shell has strong spin–orbit coupling, which is left out, and can move these energies by tens of kJ/mol.", "Some of these results are doubtful; see the notes after them."], "notes_on_the_results": {"doubts": ["The rate is the singlet path's, which the reactants in their lowest spins can reach only by a change of spin. That crossing wasn't calculated, and can make it far slower.", "The triplet path has no rate, and may lie lower, so the real rate may be far higher than the one given.", "The product's values are for its lowest isomer, whose new ligands are 136° apart. The path may end in a higher isomer that has them side by side, and no way between the two was sought."]}, "run_times": ["search over shapes, conformers and spins, with the learned potential OrbMol-v2, 2 runs (3 to 22 atoms): 13 to 265 s each on 4 vCPUs (AMD EPYC, Intel Xeon).", "ωB97X-D3(BJ) relaxations and vibrations, and single points in four functionals, in PySCF, 2 runs (22 to 25 atoms): 4,456 to 6,213 s each on 8 vCPUs (AMD EPYC).", "ωB97X-D3(BJ) relaxations and vibrations, and single points in four functionals, in PySCF (3 atoms): 18 s on 4 vCPUs (AMD EPYC).", "search over shapes, conformers and spins, with the learned potential OrbMol-v2 (25 atoms): 187 s on 16 vCPUs (AMD EPYC).", "search for a reaction's path, with the learned potential OrbMol-v2, 4 runs (25 atoms): 820 to 2,269 s each on 16 vCPUs (AMD EPYC, Intel Xeon).", "ωB97X-D3(BJ) saddle search and vibrations, and single points in four functionals, in PySCF (25 atoms): 2,645 s on 8 vCPUs (AMD EPYC)."]}